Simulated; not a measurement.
{"material": "I4/mmm Ba₃In₂O₆(001) on P6₃/mmc MnTe(10-10)", "family": "junctions of semiconductors and insulators", "design": {"substrate": "MnTe", "film": "Ba3In2O6", "fit": 1}, "method": "One abrupt interface between two stoichiometric slabs in vacuum, at 0 K, with the film strained to the substrate. Indices are on the axes of each space group's standard setting. Each crystal was relaxed beforehand in r²SCAN+rVV10 in VASP. The learned potential PET-MAD ranked its faces and endings, and with D3 chose the arrangement, and but for magnetic metals and some other magnets set the film's thinning and inner displacements and each slab's far face, which DFT holds as they are. r²SCAN+rVV10 in our DFT code (PAW, 480 eV, dipole correction) relaxed up to 6 Å on each side of the interface, and the same atoms of each slab alone, for up to three pairs of endings. The values are those of the pair with the highest work of separation less the cost of its two cuts, which is the potential's less what the bare slabs gain in DFT. Band edges are those of the unstrained bulk crystals in HSE06, plus any spin–orbit shift from r²SCAN in VASP, lined up by the atoms' potentials in each slab's middle, and followed to the interface along any field there.", "check_against_measurements": {"summary": "The valence offsets were compared with published measurements on 103 pairs, whatever face was measured, and the conduction offsets on 40, many of them derived from measured gaps. They were 0.91 and 0.93 eV off (root mean square). Half of the valence offsets were within 0.38 eV, but 19 missed by over 1 eV, and the worst by 3.9 eV. Sorted afterwards, those with a face that is said to be made neutral by a partly filled plane, or with a warning of a field, did no better than predicting no change, and those with a gap of over 6 eV were about 1.2 eV off. The work and the dipole are unchecked. About a fifth of the library was added after this comparison: most of its magnets, ordered alloys and semimetals, every crystal of over 24 atoms, and those with Pr, Nd or a noble gas.", "properties": {"valence offset": {"bar": "missed, with a mean error in a change of 0.92 eV, against a bar of 0.35 and 1.76 for predicting no change", "least_change_taken_as_resolved": "0.95 eV"}, "conduction offset": {"bar": "missed, with a mean error in a change of 0.70 eV, against a bar of 0.35 and 1.42 for predicting no change", "least_change_taken_as_resolved": "0.95 eV"}}}, "known_limit": "Our DFT code often warns that a k-mesh, which is shifted off Γ, lacks the crystal's symmetry. For 107 bulk crystals with that warning, the HSE06 gaps were within 0.1 eV of VASP's. Its effect on the slabs is untested.", "warnings": ["HSE06 can miss a magnet's gap by over 1 eV. It makes those of iron(III)'s and chromium(III)'s oxides too wide, and those of manganese(II)'s compounds too narrow.", "Nothing tests how far the two crystals would react in time, or whether this interface could be grown. Other faces, endings or oxygen contents can give very different values."], "substrate": {"formula": "MnTe", "space_group": "P6_3/mmc", "lattice_lengths_A": [4.113, 4.113, 6.571], "face": "(10-10)", "cells_in_the_ending": 1, "outer_planes_before_relaxing": "Te, Mn₂ at 1.2 Å, Te at 2.4 Å", "on_the_relaxed_bare_face": "each element's outermost atom lies at a depth of 0.0 Å for Te and 1.3 Å for Mn", "space_group_note": "The group is that without the spins. The cell was relaxed in a magnetic order of lower symmetry.", "hse06_gap_eV": 1.07, "r2scan_rvv10_gap_without_spin_orbit_coupling_eV": 0.75, "spin_orbit_coupling_included": true, "bare_ionisation_energy_eV": 5.25, "bare_electron_affinity_eV": 4.19}, "film": {"formula": "Ba3In2O6", "space_group": "I4/mmm", "lattice_lengths_A": [4.193, 4.193, 21.545], "face": "(001)", "cells_in_the_ending": 1, "outer_planes_before_relaxing": "O, Ba at 0.3 Å, In at 2.1 Å, O₂ at 2.5 Å", "on_the_relaxed_bare_face": "each element's outermost atom lies at a depth of 0.0 Å for O, 0.3 Å for Ba and 2.0 Å for In", "note": "The lattice lengths are the unstrained crystal's, and the bare levels the strained film's.", "hse06_gap_eV": 2.12, "r2scan_rvv10_gap_without_spin_orbit_coupling_eV": 1.33, "spin_orbit_coupling_included": true, "bare_ionisation_energy_eV": 4.91, "bare_electron_affinity_eV": 2.79}, "fit": "3 cells of Ba₃In₂O₆(001) on 2 of MnTe(10-10), with [010] along [1-210], in 54.1 Å² and 155 atoms; the film is strained by +4.5% and −1.9% in the plane and −0.7% along its normal", "values": {"valence_offset_eV": -0.0, "conduction_offset_eV": 1.05, "work_of_separation_J_per_m2": 0.26, "shortest_distance_across_A": 3.69, "interface_dipole_eV": -0.34, "alignment": "between types I and II, as the two valence edges are nearly level"}, "standard_errors": {}, "definitions": {"valence_offset_eV": "The film's valence edge less the substrate's.", "conduction_offset_eV": "The film's conduction edge less the substrate's.", "work_of_separation_J_per_m2": "The energy to part the interface into two relaxed slabs, with the film still strained.", "shortest_distance_across_A": "The shortest distance between an atom of the substrate and one of the film.", "interface_dipole_eV": "How far joining raises the film's levels against the substrate's, from where a common vacuum level puts them."}, "search": ["the learned potential PET-MAD, with D3's dispersion, relaxed 32 placings, and has a work of separation of 0.32 J/m² for this one", "MnTe ends, before relaxing and in one cell of its face, in Te, Mn₂ at 1.2 Å, Te at 2.4 Å", "Ba₃In₂O₆ ends, before relaxing and in one cell of its face, in O, Ba at 0.3 Å, In at 2.1 Å, O₂ at 2.5 Å", "the potential has no spin, and was given Mg in place of Mn"], "other_endings": [], "bonding": "shortest distance across 3.69 Å (Ba–Te, the film's atom first); contacts within 1.17 times their covalent radii and 0.7 Å of both atoms' shortest: Ba–Te 3.7 per nm² at 3.69–3.73 Å", "magnetism": ["bulk MnTe is antiferromagnetic, with 4.3 µB on Mn, which came lowest from 6 collinear starts in VASP's r²SCAN before it was relaxed, by 33 meV for each magnetic atom; longer and non-collinear orders weren't tried, and the real crystal's may differ", "in our DFT code's spheres, which differ from VASP's, its magnetic atoms nearest the interface have 4.4 µB on Mn, against 4.4 µB on Mn at the bare face; inside the slab they have 4.4 µB on Mn", "MnTe's cells are counted as magnetic ones, and its slab's moments needn't cancel", "MnTe's spin–orbit shifts are for one arbitrary direction of its spins", "with spins started as in the bulk, the joined cell has 0.0 µB, and its parts 0.0"], "moments_of_the_structures_atoms_bohr_magnetons": [0.0, 4.4, -4.4, -0.0, 0.0, 4.38, -4.39, -0.0, -0.0, 4.35, -4.35, -0.0, 0.0, 4.35, -4.35, -0.0, -0.0, 4.35, -4.35, 0.0, -0.0, 4.37, -4.37, -0.0, -0.0, 4.35, -4.35, -0.0, 0.0, 4.4, -4.4, -0.0, 0.0, 4.38, -4.39, -0.0, -0.0, 4.35, -4.35, -0.0, 0.0, 4.35, -4.35, 0.0, -0.0, 4.35, -4.35, -0.0, 0.0, 4.37, -4.37, 0.0, 0.0, 4.36, -4.37, 0.0, 0.0, -0.0, -0.0, -0.0, -0.0, 0.0, 0.0, 0.0, 0.0, -0.0, -0.0, 0.0, -0.0, 0.0, -0.0, -0.0, 0.0, 0.0, 0.0, 0.0, -0.0, -0.0, -0.0, -0.0, -0.0, 0.0, -0.0, 0.0, -0.0, -0.0, -0.0, -0.0, -0.0, 0.0, -0.0, -0.0, 0.0, -0.0, 0.0, 0.0, 0.0, -0.0, -0.0, -0.0, 0.0, -0.0, -0.0, -0.0, -0.0, 0.0, 0.0, 0.0, 0.0, -0.0, -0.0, 0.0, -0.0, 0.0, 0.0, 0.0, -0.0, 0.0, 0.0, 0.0, 0.0, 0.0, 0.0, -0.0, -0.0, 0.0, -0.0, 0.0, 0.0, 0.0, -0.0, -0.0, -0.0, 0.0, -0.0, -0.0, -0.0, -0.0, 0.0, 0.0, 0.0, 0.0, -0.0, -0.0, -0.0, -0.0, 0.0, -0.0, -0.0, -0.0, -0.0, 0.0, -0.0, -0.0, -0.0], "structure": {"cell_A": [[4.113, 0.0, 0.0], [0.0, 13.143, 0.0], [0.0, 0.0, 71.68]], "symbols": "Te Mn Mn Te Te Mn Mn Te Te Mn Mn Te Te Mn Mn Te Te Mn Mn Te Te Mn Mn Te Te Mn Mn Te Te Mn Mn Te Te Mn Mn Te Te Mn Mn Te Te Mn Mn Te Te Mn Mn Te Te Mn Mn Te Te Mn Mn Te O Ba In O O Ba O O In Ba O O Ba In O O Ba O O In Ba O O Ba In O O Ba O O In Ba O O Ba In O O Ba O O In Ba O O Ba In O O Ba O O In Ba O O Ba In O O Ba O O In Ba O O Ba In O O Ba O O In Ba O O Ba In O O Ba O O In Ba O O Ba In O O Ba O O In Ba O", "substrate_atoms": 56, "positions_from_the_learned_potential_A": [[2.06, 1.65, 7.17], [0.01, 0.16, 8.57], [0.01, 3.13, 8.57], [2.06, 4.93, 9.64], [4.11, 1.64, 11.04], [2.06, 13.13, 12.2], [2.05, 3.3, 12.19], [4.11, 4.93, 13.44], [2.06, 1.64, 14.63], [0.0, 0.0, 15.82], [0.0, 3.29, 15.82], [2.06, 4.93, 17.0], [0.0, 1.64, 18.19], [2.06, 0.0, 19.38], [2.06, 3.29, 19.38], [4.11, 4.93, 20.56], [2.06, 1.64, 21.75], [0.0, 0.0, 22.94], [0.0, 3.29, 22.94], [2.06, 4.93, 24.13], [0.0, 1.64, 25.31], [2.05, 0.02, 26.53], [2.05, 3.28, 26.52], [4.11, 4.93, 27.7], [2.05, 1.64, 29.1], [4.1, 13.01, 30.15], [4.1, 3.43, 30.13], [2.05, 4.89, 31.49], [2.06, 8.22, 7.17], [0.01, 6.73, 8.57], [0.01, 9.7, 8.57], [2.06, 11.5, 9.64], [4.11, 8.21, 11.04], [2.06, 6.56, 12.2], [2.05, 9.88, 12.19], [4.11, 11.5, 13.44], [2.06, 8.21, 14.63], [0.0, 6.57, 15.82], [0.0, 9.86, 15.82], [2.06, 11.5, 17.0], [0.0, 8.21, 18.19], [2.06, 6.57, 19.38], [2.06, 9.86, 19.38], [4.11, 11.5, 20.56], [2.06, 8.21, 21.75], [0.0, 6.57, 22.94], [0.0, 9.86, 22.94], [2.06, 11.5, 24.13], [0.0, 8.21, 25.31], [2.06, 6.59, 26.54], [2.05, 9.85, 26.54], [4.11, 11.5, 27.71], [2.05, 8.22, 29.13], [4.1, 6.43, 30.15], [4.1, 10.01, 30.17], [2.04, 11.54, 31.53], [4.08, 3.88, 64.51], [2.03, 6.07, 64.18], [4.09, 3.88, 62.46], [4.09, 6.07, 62.18], [2.03, 3.88, 61.94], [2.03, 6.07, 60.26], [4.09, 6.07, 58.38], [2.03, 3.88, 58.55], [4.09, 3.88, 58.08], [2.03, 6.07, 56.34], [4.09, 3.88, 56.0], [2.03, 6.07, 53.81], [4.09, 3.88, 53.47], [2.03, 1.69, 51.74], [2.03, 3.88, 51.43], [4.09, 6.07, 51.26], [4.09, 3.88, 49.55], [2.03, 3.88, 47.68], [4.09, 6.07, 47.85], [2.03, 6.07, 47.37], [4.09, 3.88, 45.64], [2.03, 1.69, 45.3], [4.09, 3.88, 43.11], [2.03, 6.07, 42.77], [4.09, 3.88, 41.03], [4.09, 6.07, 40.73], [2.03, 3.88, 40.56], [2.03, 6.07, 38.83], [4.09, 6.06, 36.95], [2.04, 3.9, 37.18], [4.09, 3.81, 36.67], [2.04, 1.51, 34.81], [4.08, 3.99, 34.63], [4.08, 12.64, 64.51], [2.03, 1.69, 64.18], [4.09, 12.64, 62.46], [4.09, 1.69, 62.18], [2.03, 12.64, 61.94], [2.03, 1.69, 60.26], [4.09, 1.69, 58.38], [2.03, 12.64, 58.55], [4.09, 12.64, 58.08], [2.03, 1.69, 56.34], [4.09, 12.64, 56.0], [2.03, 1.69, 53.81], [4.09, 12.64, 53.47], [2.03, 10.45, 51.74], [2.03, 12.64, 51.43], [4.09, 1.69, 51.26], [4.09, 12.64, 49.55], [2.03, 12.64, 47.68], [4.09, 1.69, 47.85], [2.03, 1.69, 47.37], [4.09, 12.64, 45.64], [2.03, 10.45, 45.3], [4.09, 12.64, 43.11], [2.03, 1.69, 42.77], [4.09, 12.64, 41.03], [4.09, 1.69, 40.73], [2.03, 12.64, 40.56], [2.03, 1.68, 38.82], [4.09, 1.68, 37.0], [2.04, 12.64, 37.15], [4.09, 12.62, 36.63], [2.04, 10.23, 34.89], [4.09, 12.92, 34.59], [4.08, 8.26, 64.51], [2.03, 10.45, 64.18], [4.09, 8.26, 62.46], [4.09, 10.45, 62.18], [2.03, 8.26, 61.94], [2.03, 10.45, 60.26], [4.09, 10.45, 58.38], [2.03, 8.26, 58.55], [4.09, 8.26, 58.08], [2.03, 10.45, 56.34], [4.09, 8.26, 56.0], [2.03, 10.45, 53.81], [4.09, 8.26, 53.47], [2.03, 6.07, 51.74], [2.03, 8.26, 51.43], [4.09, 10.45, 51.26], [4.09, 8.26, 49.55], [2.03, 8.26, 47.68], [4.09, 10.45, 47.85], [2.03, 10.45, 47.37], [4.09, 8.26, 45.64], [2.03, 6.07, 45.3], [4.09, 8.26, 43.11], [2.03, 10.45, 42.77], [4.09, 8.26, 41.03], [4.09, 10.45, 40.73], [2.03, 8.26, 40.56], [2.03, 10.46, 38.81], [4.09, 10.45, 36.93], [2.03, 8.27, 37.16], [4.09, 8.21, 36.64], [2.05, 5.85, 34.92], [4.08, 8.43, 34.59]], "relaxed_positions_A": [[2.06, 1.65, 7.17], [0.01, 0.16, 8.57], [0.01, 3.13, 8.57], [2.06, 4.93, 9.64], [4.11, 1.64, 11.04], [2.06, 13.13, 12.2], [2.05, 3.3, 12.19], [4.11, 4.93, 13.44], [2.06, 1.64, 14.63], [0.0, 0.0, 15.82], [0.0, 3.29, 15.82], [2.06, 4.93, 17.0], [0.0, 1.64, 18.19], [2.06, 0.0, 19.38], [2.06, 3.29, 19.38], [4.11, 4.93, 20.56], [2.06, 1.64, 21.75], [0.0, 0.0, 22.94], [0.0, 3.29, 22.94], [2.06, 4.93, 24.13], [0.0, 1.64, 25.31], [2.05, 0.02, 26.54], [2.05, 3.26, 26.54], [4.11, 4.93, 27.65], [2.05, 1.64, 29.06], [4.1, 12.97, 30.08], [4.1, 3.46, 30.06], [2.05, 4.89, 31.39], [2.06, 8.22, 7.17], [0.01, 6.73, 8.57], [0.01, 9.7, 8.57], [2.06, 11.5, 9.64], [4.11, 8.21, 11.04], [2.06, 6.56, 12.2], [2.05, 9.88, 12.19], [4.11, 11.5, 13.44], [2.06, 8.21, 14.63], [0.0, 6.57, 15.82], [0.0, 9.86, 15.82], [2.06, 11.5, 17.0], [0.0, 8.21, 18.19], [2.06, 6.57, 19.38], [2.06, 9.86, 19.38], [4.11, 11.5, 20.56], [2.06, 8.21, 21.75], [0.0, 6.57, 22.94], [0.0, 9.86, 22.94], [2.06, 11.5, 24.13], [0.0, 8.21, 25.31], [2.05, 6.6, 26.55], [2.05, 9.83, 26.55], [4.11, 11.5, 27.66], [2.05, 8.22, 29.09], [4.1, 6.39, 30.09], [4.1, 10.04, 30.1], [2.04, 11.54, 31.41], [4.09, 3.88, 64.47], [2.04, 6.06, 64.15], [4.09, 3.88, 62.42], [4.09, 6.06, 62.15], [2.03, 3.87, 61.91], [2.03, 6.06, 60.23], [4.09, 6.06, 58.35], [2.04, 3.87, 58.51], [4.09, 3.87, 58.04], [2.04, 6.06, 56.31], [4.09, 3.87, 55.97], [2.03, 6.06, 53.78], [4.09, 3.87, 53.44], [2.04, 1.68, 51.7], [2.04, 3.87, 51.4], [4.09, 6.06, 51.23], [4.09, 3.87, 49.52], [2.04, 3.87, 47.64], [4.09, 6.06, 47.81], [2.04, 6.06, 47.34], [4.09, 3.87, 45.6], [2.04, 1.68, 45.26], [4.09, 3.87, 43.07], [2.04, 6.06, 42.73], [4.09, 3.87, 41.0], [4.09, 6.06, 40.7], [2.04, 3.87, 40.53], [2.04, 6.06, 38.83], [4.09, 6.06, 36.91], [2.04, 3.9, 37.15], [4.09, 3.82, 36.65], [2.04, 1.55, 34.88], [4.09, 3.98, 34.61], [4.09, 12.64, 64.47], [2.04, 1.68, 64.15], [4.09, 12.64, 62.42], [4.09, 1.68, 62.15], [2.03, 12.63, 61.91], [2.03, 1.68, 60.23], [4.09, 1.68, 58.35], [2.04, 12.64, 58.51], [4.09, 12.64, 58.04], [2.04, 1.68, 56.31], [4.09, 12.64, 55.97], [2.03, 1.68, 53.78], [4.09, 12.64, 53.44], [2.04, 10.45, 51.7], [2.04, 12.64, 51.4], [4.09, 1.68, 51.23], [4.09, 12.64, 49.52], [2.04, 12.64, 47.64], [4.09, 1.68, 47.81], [2.04, 1.68, 47.34], [4.09, 12.64, 45.6], [2.04, 10.45, 45.26], [4.09, 12.63, 43.07], [2.04, 1.68, 42.73], [4.09, 12.64, 41.0], [4.09, 1.68, 40.7], [2.04, 12.64, 40.53], [2.04, 1.67, 38.82], [4.09, 1.68, 36.95], [2.04, 12.64, 37.12], [4.09, 12.61, 36.61], [2.04, 10.26, 34.91], [4.09, 12.9, 34.57], [4.09, 8.26, 64.47], [2.04, 10.44, 64.15], [4.09, 8.26, 62.42], [4.09, 10.45, 62.15], [2.03, 8.25, 61.91], [2.03, 10.44, 60.23], [4.09, 10.45, 58.35], [2.04, 8.25, 58.51], [4.09, 8.26, 58.04], [2.04, 10.45, 56.31], [4.09, 8.25, 55.97], [2.03, 10.44, 53.78], [4.09, 8.25, 53.44], [2.04, 6.06, 51.7], [2.04, 8.26, 51.4], [4.09, 10.44, 51.23], [4.09, 8.26, 49.52], [2.04, 8.26, 47.64], [4.09, 10.44, 47.81], [2.04, 10.45, 47.34], [4.09, 8.26, 45.6], [2.04, 6.06, 45.26], [4.09, 8.25, 43.07], [2.04, 10.45, 42.73], [4.09, 8.26, 41.0], [4.09, 10.45, 40.7], [2.04, 8.25, 40.53], [2.04, 10.45, 38.82], [4.09, 10.45, 36.88], [2.04, 8.27, 37.14], [4.09, 8.21, 36.63], [2.04, 5.89, 34.94], [4.09, 8.41, 34.58]], "largest_force_eV_per_A": 0.071}, "run_times": ["structure search with the learned potential PET-MAD and D3 (155 atoms): 323 s on 16 vCPUs (AMD EPYC).", "r²SCAN+rVV10 potentials and edges of a bulk crystal in our DFT code, 2 runs (4 to 11 atoms): 6 to 12 s each on 16 vCPUs (AMD EPYC).", "HSE06 band edges of a bulk crystal in our DFT code, 2 runs (4 to 11 atoms): 8 to 14 s each on 16 vCPUs (AMD EPYC).", "r²SCAN+rVV10 relaxation of a slab in our DFT code (155 atoms): 937 s on 60 vCPUs (Intel Xeon).", "r²SCAN+rVV10 single point of a slab in our DFT code (155 atoms): 391 s on 60 vCPUs (Intel Xeon).", "r²SCAN+rVV10 relaxation of a slab in our DFT code, 2 runs (56 to 99 atoms): 55 to 389 s each on 16 vCPUs (Intel Xeon).", "r²SCAN+rVV10 single point of a slab in our DFT code, 2 runs (56 to 99 atoms): 117 to 127 s each on 16 vCPUs (Intel Xeon)."]}